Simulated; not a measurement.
{"material": "Pm-3m SrTl(110) on I4₁/amd YPO₄(110)", "family": "metals on semiconductors and insulators", "design": {"substrate": "YPO4", "film": "SrTl", "fit": 1}, "method": "One abrupt interface between two stoichiometric slabs in vacuum, at 0 K, with the film strained to the substrate. Indices are on the axes of each space group's standard setting. Each crystal was relaxed beforehand in r²SCAN+rVV10 in VASP. The learned potential PET-MAD ranked its faces and endings, and with D3 chose the arrangement, and but for magnetic metals and some other magnets set the film's thinning and inner displacements and each slab's far face, which DFT holds as they are. r²SCAN+rVV10 in our DFT code (PAW, 480 eV, dipole correction) relaxed up to 6 Å on each side of the interface, and the same atoms of each slab alone, for up to three pairs of endings. The values are those of the pair with the highest work of separation less the cost of its two cuts, which is the potential's less what the bare slabs gain in DFT. Band edges are those of the unstrained bulk crystals in HSE06, plus any spin–orbit shift from r²SCAN in VASP, lined up by the atoms' potentials in each slab's middle, and followed to the interface along any field there.", "check_against_measurements": {"summary": "The barriers were compared with published measurements on 249 pairs, whatever face was measured and with a pair's two barriers related by its measured gap, and were 0.45 eV off for electrons and 0.53 for holes (root mean square), with the largest misses on wide gaps. Their differences between two substrates under one metal beat predicting none, though for electrons only narrowly without the gaps of over 5 eV, but those between two metals on one substrate didn't: they were 0.44 eV off against 0.38, though 70% of those measured at 0.2 eV or more had the right sign. The works were compared with those of 62 pairs, mostly from liquid drops on ceramics or glass and then raised by 28% (the median by which the solid metals' calculated surface energies exceed their liquids' measured surface tensions), and were 0.76 J/m² too high on average, most of all on nitrides, SiC and diamond, and their differences were worse than predicting none (1.04 against 0.54 J/m²). The dipole is unchecked. Where two metals' barriers were calculated to differ by 0.65 eV or more, the measured difference was typically a third of that, so a ranking of metals is the calculation's, and may not hold in real contacts. The 25 electron barriers that were calculated at 0.6 eV or less, with 1.5 eV or more for holes, were 0.5 eV too low on average. About a fifth of the library was added after this comparison: most of its magnets, ordered alloys and semimetals, every crystal of over 24 atoms, and those with Pr, Nd or a noble gas. Eleven electron barriers with those metals, seven of them Cr's, were then 0.77 eV off, or 0.43 without Cr on BN, which was 2.2 eV too low. Three more were stopped unfinished.", "properties": {"electron barrier": {"bar": "missed, with an error in a change of substrate of 0.63 eV, against a bar of 0.40 and 1.31 for predicting no change", "least_change_taken_as_resolved": "0.65 eV"}, "hole barrier": {"bar": "missed, with an error in a change of substrate of 0.80 eV, against a bar of 0.40 and 1.71 for predicting no change", "least_change_taken_as_resolved": "0.8 eV"}}, "failed": {"a barrier's change between two metals on one substrate": "an error of 0.44 eV, against a bar of 0.40 and 0.38 for predicting no change", "work of separation": "an error in a change of 1.04 J/m², against a bar of 0.45 and 0.54 for predicting no change"}}, "known_limit": "Against measurements of liquid metals on crystals with a gap, this method's works of separation did worse than predicting no change. They are those of ideal, clean faces, and can be many times the measured ones, above all on diamond, SiC and nitrides.", "warnings": ["Nothing tests how far the two crystals would react in time, or whether this interface could be grown. Other faces, endings or oxygen contents can give very different values."], "substrate": {"formula": "YPO4", "space_group": "I4_1/amd", "lattice_lengths_A": [6.861, 6.861, 6.022], "face": "(110)", "cells_in_the_ending": 1, "outer_planes_before_relaxing": "O₂, YP at 0.9 Å, O₂ at 1.7 Å, O₂ at 2.4 Å", "on_the_relaxed_bare_face": "each element's outermost atom lies at a depth of 0.0 Å for O, 0.8 Å for P and 1.0 Å for Y", "hse06_gap_eV": 7.87, "r2scan_rvv10_gap_without_spin_orbit_coupling_eV": 6.61, "spin_orbit_coupling_included": true, "bare_ionisation_energy_eV": 8.97, "bare_electron_affinity_eV": 1.1}, "film": {"formula": "SrTl", "space_group": "Pm-3m", "lattice_lengths_A": [4.033, 4.033, 4.033], "face": "(110)", "cells_in_the_ending": 1, "outer_planes_before_relaxing": "SrTl, SrTl at 2.9 Å", "on_the_relaxed_bare_face": "each element's outermost atom lies at a depth of 0.0 Å for Sr and 0.2 Å for Tl", "note": "The lattice lengths are the unstrained crystal's, and the bare levels the strained film's.", "bare_work_function_eV": 3.16}, "fit": "5 cells of SrTl(110) on 4 of YPO₄(110), with [1-10] along [1-1-1], in 116.9 Å² and 242 atoms; the film is strained by +4.1% and −2.4% in the plane and −0.5% along its normal", "values": {"electron_barrier_eV": 2.33, "hole_barrier_eV": 5.54, "work_of_separation_J_per_m2": 0.75, "shortest_distance_across_A": 2.51, "interface_dipole_eV": -0.27}, "standard_errors": {}, "definitions": {"electron_barrier_eV": "The substrate's conduction edge less the Fermi level.", "hole_barrier_eV": "The Fermi level less the substrate's valence edge.", "work_of_separation_J_per_m2": "The energy to part the interface into two relaxed slabs, with the film still strained.", "shortest_distance_across_A": "The shortest distance between an atom of the substrate and one of the film.", "interface_dipole_eV": "How far joining raises the film's levels against the substrate's, from where a common vacuum level puts them."}, "search": ["the learned potential PET-MAD, with D3's dispersion, relaxed 32 placings, and has a work of separation of 0.89 J/m² for this one", "YPO₄ ends, before relaxing and in one cell of its face, in O₂, YP at 0.9 Å, O₂ at 1.7 Å, O₂ at 2.4 Å", "SrTl ends, before relaxing and in one cell of its face, in SrTl, SrTl at 2.9 Å"], "other_endings": [], "bonding": "shortest distance across 2.51 Å (Sr–O, the film's atom first); contacts within 1.17 times their covalent radii and 0.7 Å of both atoms' shortest: Sr–O 6.8 per nm² at 2.51–2.87 Å, Tl–Y 2.6 per nm² at 3.38–3.76 Å", "structure": {"cell_A": [[5.71, 0.0, 0.0], [1.282, 20.466, 0.0], [0.0, 0.0, 46.08]], "symbols": "O O Y P O O O O Y P O O O O Y P O O O O Y P O O O O Y P O O O O Y P O O O O Y P O O O O Y P O O O O Y P O O O O Y P O O O O Y P O O O O Y P O O O O Y P O O O O Y P O O O O Y P O O O O Y P O O O O Y P O O O O Y P O O O O Y P O O O O Y P O O O O Y P O O O O Y P O O O O Y P O O O O Y P O O O O Y P O O O O Y P O O O O Y P O O O O Y P O O O O Y P O O O O Y P O O O O Y P O O O O Y P O O Sr Tl Sr Tl Sr Tl Sr Tl Sr Tl Sr Tl Sr Tl Sr Tl Sr Tl Sr Tl Sr Tl Sr Tl Sr Tl Sr Tl Sr Tl Sr Tl Sr Tl Sr Tl Sr Tl Sr Tl Sr Tl Sr Tl Sr Tl Sr Tl Sr Tl", "substrate_atoms": 192, "positions_from_the_learned_potential_A": [[4.5, 1.25, 6.68], [4.39, 3.86, 6.67], [4.13, 20.46, 7.68], [4.44, 2.56, 7.47], [3.17, 2.28, 8.36], [5.71, 2.84, 8.37], [1.24, 0.35, 9.19], [1.93, 4.77, 9.19], [1.59, 2.56, 10.0], [5.71, 0.0, 10.03], [5.5, 1.26, 10.88], [3.38, 3.85, 10.88], [0.53, 3.85, 11.6], [2.64, 1.26, 11.6], [4.44, 2.56, 12.45], [2.85, 0.0, 12.45], [4.8, 4.75, 13.31], [4.08, 0.36, 13.31], [2.82, 2.92, 14.03], [0.36, 2.19, 14.03], [0.0, 0.0, 14.88], [1.59, 2.56, 14.88], [1.37, 3.82, 15.73], [1.81, 1.3, 15.73], [4.66, 1.3, 16.45], [4.22, 3.82, 16.45], [2.85, 0.0, 17.31], [4.44, 2.56, 17.31], [3.22, 2.19, 18.16], [5.67, 2.92, 18.16], [1.23, 0.36, 18.88], [1.95, 4.75, 18.88], [1.59, 2.56, 19.73], [0.0, 0.0, 19.73], [5.49, 1.25, 20.62], [3.38, 3.86, 20.62], [0.53, 3.86, 21.38], [2.62, 1.27, 21.36], [4.41, 2.59, 22.16], [2.86, 0.0, 22.17], [4.78, 4.76, 23.09], [4.07, 0.39, 23.05], [2.81, 2.85, 24.02], [0.33, 2.2, 23.71], [1.3, 20.44, 24.39], [1.45, 2.59, 24.73], [1.2, 3.91, 25.47], [1.38, 1.36, 25.68], [1.97, 6.37, 6.68], [1.86, 8.97, 6.67], [6.03, 5.11, 7.68], [1.91, 7.67, 7.47], [0.63, 7.4, 8.36], [3.18, 7.95, 8.37], [4.42, 5.46, 9.19], [5.1, 9.89, 9.19], [4.76, 7.68, 10.0], [3.17, 5.12, 10.03], [2.97, 6.38, 10.88], [0.85, 8.97, 10.88], [3.71, 8.97, 11.6], [5.82, 6.38, 11.6], [1.91, 7.67, 12.45], [0.32, 5.12, 12.45], [2.27, 9.87, 13.31], [1.55, 5.48, 13.31], [5.99, 8.04, 14.03], [3.54, 7.31, 14.03], [3.18, 5.12, 14.88], [4.76, 7.67, 14.88], [4.54, 8.94, 15.73], [4.98, 6.41, 15.73], [2.13, 6.41, 16.45], [1.69, 8.94, 16.45], [0.32, 5.12, 17.31], [1.91, 7.67, 17.31], [0.68, 7.31, 18.16], [3.14, 8.04, 18.16], [4.4, 5.48, 18.88], [5.12, 9.87, 18.88], [4.76, 7.67, 19.73], [3.18, 5.12, 19.73], [2.97, 6.37, 20.61], [0.86, 8.98, 20.62], [3.73, 8.96, 21.36], [5.82, 6.38, 21.39], [1.94, 7.64, 22.16], [6.03, 5.12, 22.24], [2.28, 9.85, 23.06], [1.56, 5.47, 23.09], [6.02, 8.03, 23.73], [3.53, 7.38, 24.0], [3.17, 5.12, 24.68], [4.89, 7.64, 24.72], [4.93, 8.88, 25.67], [5.14, 6.33, 25.47], [5.14, 11.48, 6.68], [5.04, 14.09, 6.67], [3.49, 10.23, 7.68], [5.08, 12.79, 7.47], [3.81, 12.51, 8.36], [6.35, 13.07, 8.37], [1.88, 10.58, 9.19], [2.57, 15.01, 9.19], [2.23, 12.79, 10.0], [6.35, 10.23, 10.03], [6.14, 11.5, 10.88], [4.03, 14.09, 10.88], [1.18, 14.09, 11.6], [3.28, 11.49, 11.6], [5.08, 12.79, 12.45], [3.5, 10.23, 12.45], [5.44, 14.99, 13.31], [4.72, 10.6, 13.31], [3.46, 13.16, 14.03], [1.0, 12.43, 14.03], [0.64, 10.23, 14.88], [2.23, 12.79, 14.88], [2.01, 14.05, 15.73], [2.45, 11.53, 15.73], [5.3, 11.53, 16.45], [4.86, 14.05, 16.45], [3.5, 10.23, 17.31], [5.08, 12.79, 17.31], [3.86, 12.43, 18.16], [6.31, 13.16, 18.16], [1.87, 10.6, 18.88], [2.59, 14.99, 18.88], [2.23, 12.79, 19.73], [0.64, 10.23, 19.73], [6.13, 11.49, 20.61], [4.02, 14.1, 20.61], [1.18, 14.09, 21.35], [3.25, 11.49, 21.35], [5.06, 12.82, 22.12], [3.49, 10.23, 22.18], [5.44, 14.99, 23.06], [4.69, 10.62, 23.05], [3.51, 13.1, 23.94], [1.03, 12.42, 23.61], [6.34, 10.26, 24.41], [2.14, 12.82, 24.62], [1.86, 14.12, 25.38], [2.07, 11.62, 25.6], [2.61, 16.6, 6.68], [2.5, 19.21, 6.67], [6.67, 15.35, 7.68], [2.55, 17.91, 7.47], [1.27, 17.63, 8.36], [3.82, 18.19, 8.37], [5.06, 15.7, 9.19], [5.75, 20.12, 9.19], [5.4, 17.91, 10.0], [3.82, 15.35, 10.03], [3.61, 16.61, 10.88], [1.49, 19.2, 10.88], [4.35, 19.2, 11.6], [6.46, 16.61, 11.6], [2.55, 17.91, 12.45], [0.96, 15.35, 12.45], [2.91, 20.1, 13.31], [2.19, 15.71, 13.31], [6.63, 18.27, 14.03], [4.18, 17.54, 14.03], [3.82, 15.35, 14.88], [5.4, 17.91, 14.88], [5.19, 19.17, 15.73], [5.62, 16.65, 15.73], [2.77, 16.65, 16.45], [2.33, 19.17, 16.45], [0.96, 15.35, 17.31], [2.55, 17.91, 17.31], [1.32, 17.54, 18.16], [3.78, 18.27, 18.16], [5.04, 15.71, 18.88], [5.76, 20.1, 18.88], [5.4, 17.91, 19.73], [3.82, 15.35, 19.73], [3.61, 16.6, 20.61], [1.51, 19.21, 20.61], [4.38, 19.2, 21.35], [6.47, 16.6, 21.35], [2.58, 17.88, 22.13], [0.97, 15.35, 22.21], [2.94, 20.08, 23.05], [2.21, 15.71, 23.06], [6.61, 18.28, 23.61], [4.13, 17.61, 23.97], [3.83, 15.34, 24.65], [5.51, 17.88, 24.64], [5.59, 19.09, 25.62], [5.8, 16.58, 25.39], [5.72, 1.01, 39.41], [3.0, 3.06, 39.16], [2.87, 1.01, 36.41], [5.85, 3.06, 36.6], [5.73, 1.01, 33.62], [3.0, 3.06, 33.62], [2.92, 1.07, 30.8], [5.9, 3.25, 30.62], [0.26, 1.21, 27.94], [3.27, 3.34, 28.13], [5.98, 5.1, 39.41], [3.25, 7.15, 39.16], [3.12, 5.1, 36.41], [6.11, 7.15, 36.6], [5.98, 5.11, 33.62], [3.26, 7.15, 33.62], [3.13, 5.11, 30.95], [6.06, 6.94, 30.61], [6.01, 5.09, 27.42], [3.02, 6.85, 28.12], [6.23, 9.19, 39.41], [3.51, 11.24, 39.16], [3.38, 9.2, 36.41], [6.37, 11.24, 36.6], [6.24, 9.2, 33.62], [3.51, 11.25, 33.62], [3.33, 9.16, 30.77], [6.38, 11.3, 30.61], [5.98, 8.95, 27.94], [3.95, 11.52, 28.18], [6.49, 13.29, 39.41], [3.76, 15.34, 39.16], [3.64, 13.29, 36.41], [6.62, 15.34, 36.6], [6.5, 13.29, 33.62], [3.77, 15.34, 33.62], [3.63, 13.33, 30.91], [6.59, 15.31, 30.43], [1.1, 13.25, 27.57], [3.88, 15.26, 28.09], [6.75, 17.38, 39.41], [4.02, 19.43, 39.16], [3.89, 17.38, 36.41], [6.88, 19.43, 36.6], [6.75, 17.39, 33.62], [4.03, 19.43, 33.62], [3.87, 17.33, 30.86], [6.84, 19.35, 30.57], [6.64, 17.39, 27.58], [3.82, 19.29, 28.19]], "relaxed_positions_A": [[4.5, 1.25, 6.68], [4.39, 3.86, 6.67], [4.13, 20.46, 7.68], [4.44, 2.56, 7.47], [3.17, 2.28, 8.36], [5.71, 2.84, 8.37], [1.24, 0.35, 9.19], [1.93, 4.77, 9.19], [1.59, 2.56, 10.0], [5.71, 0.0, 10.03], [5.5, 1.26, 10.88], [3.38, 3.85, 10.88], [0.53, 3.85, 11.6], [2.64, 1.26, 11.6], [4.44, 2.56, 12.45], [2.85, 0.0, 12.45], [4.8, 4.75, 13.31], [4.08, 0.36, 13.31], [2.82, 2.92, 14.03], [0.36, 2.19, 14.03], [0.0, 0.0, 14.88], [1.59, 2.56, 14.88], [1.37, 3.82, 15.73], [1.81, 1.3, 15.73], [4.66, 1.3, 16.45], [4.22, 3.82, 16.45], [2.85, 0.0, 17.31], [4.44, 2.56, 17.31], [3.22, 2.19, 18.16], [5.67, 2.92, 18.16], [1.23, 0.36, 18.88], [1.95, 4.75, 18.88], [1.59, 2.56, 19.73], [0.0, 0.0, 19.73], [5.49, 1.26, 20.59], [3.39, 3.85, 20.59], [0.53, 3.85, 21.33], [2.63, 1.27, 21.32], [4.41, 2.59, 22.19], [2.87, 0.0, 22.16], [4.78, 4.76, 23.04], [4.08, 0.38, 23.02], [2.8, 2.87, 23.92], [0.33, 2.2, 23.7], [1.31, 20.43, 24.49], [1.46, 2.61, 24.68], [1.22, 3.94, 25.41], [1.44, 1.4, 25.63], [1.97, 6.37, 6.68], [1.86, 8.97, 6.67], [6.03, 5.11, 7.68], [1.91, 7.67, 7.47], [0.63, 7.4, 8.36], [3.18, 7.95, 8.37], [4.42, 5.46, 9.19], [5.1, 9.89, 9.19], [4.76, 7.68, 10.0], [3.17, 5.12, 10.03], [2.97, 6.38, 10.88], [0.85, 8.97, 10.88], [3.71, 8.97, 11.6], [5.82, 6.38, 11.6], [1.91, 7.67, 12.45], [0.32, 5.12, 12.45], [2.27, 9.87, 13.31], [1.55, 5.48, 13.31], [5.99, 8.04, 14.03], [3.54, 7.31, 14.03], [3.18, 5.12, 14.88], [4.76, 7.67, 14.88], [4.54, 8.94, 15.73], [4.98, 6.41, 15.73], [2.13, 6.41, 16.45], [1.69, 8.94, 16.45], [0.32, 5.12, 17.31], [1.91, 7.67, 17.31], [0.68, 7.31, 18.16], [3.14, 8.04, 18.16], [4.4, 5.48, 18.88], [5.12, 9.87, 18.88], [4.76, 7.67, 19.73], [3.18, 5.12, 19.73], [2.96, 6.38, 20.59], [0.87, 8.97, 20.59], [3.72, 8.96, 21.33], [5.82, 6.38, 21.33], [1.94, 7.65, 22.19], [6.03, 5.12, 22.2], [2.27, 9.86, 23.03], [1.57, 5.47, 23.04], [6.02, 8.03, 23.7], [3.54, 7.36, 23.92], [3.17, 5.12, 24.71], [4.88, 7.62, 24.68], [4.89, 8.84, 25.63], [5.12, 6.3, 25.42], [5.14, 11.48, 6.68], [5.04, 14.09, 6.67], [3.49, 10.23, 7.68], [5.08, 12.79, 7.47], [3.81, 12.51, 8.36], [6.35, 13.07, 8.37], [1.88, 10.58, 9.19], [2.57, 15.01, 9.19], [2.23, 12.79, 10.0], [6.35, 10.23, 10.03], [6.14, 11.5, 10.88], [4.03, 14.09, 10.88], [1.18, 14.09, 11.6], [3.28, 11.49, 11.6], [5.08, 12.79, 12.45], [3.5, 10.23, 12.45], [5.44, 14.99, 13.31], [4.72, 10.6, 13.31], [3.46, 13.16, 14.03], [1.0, 12.43, 14.03], [0.64, 10.23, 14.88], [2.23, 12.79, 14.88], [2.01, 14.05, 15.73], [2.45, 11.53, 15.73], [5.3, 11.53, 16.45], [4.86, 14.05, 16.45], [3.5, 10.23, 17.31], [5.08, 12.79, 17.31], [3.86, 12.43, 18.16], [6.31, 13.16, 18.16], [1.87, 10.6, 18.88], [2.59, 14.99, 18.88], [2.23, 12.79, 19.73], [0.64, 10.23, 19.73], [6.12, 11.5, 20.58], [4.03, 14.09, 20.58], [1.17, 14.09, 21.31], [3.26, 11.49, 21.31], [5.06, 12.82, 22.15], [3.48, 10.23, 22.17], [5.43, 14.99, 23.02], [4.71, 10.61, 23.02], [3.5, 13.13, 23.83], [1.01, 12.42, 23.6], [6.32, 10.27, 24.5], [2.16, 12.82, 24.57], [1.88, 14.11, 25.35], [2.19, 11.6, 25.51], [2.61, 16.6, 6.68], [2.5, 19.21, 6.67], [6.67, 15.35, 7.68], [2.55, 17.91, 7.47], [1.27, 17.63, 8.36], [3.82, 18.19, 8.37], [5.06, 15.7, 9.19], [5.75, 20.12, 9.19], [5.4, 17.91, 10.0], [3.82, 15.35, 10.03], [3.61, 16.61, 10.88], [1.49, 19.2, 10.88], [4.35, 19.2, 11.6], [6.46, 16.61, 11.6], [2.55, 17.91, 12.45], [0.96, 15.35, 12.45], [2.91, 20.1, 13.31], [2.19, 15.71, 13.31], [6.63, 18.27, 14.03], [4.18, 17.54, 14.03], [3.82, 15.35, 14.88], [5.4, 17.91, 14.88], [5.19, 19.17, 15.73], [5.62, 16.65, 15.73], [2.77, 16.65, 16.45], [2.33, 19.17, 16.45], [0.96, 15.35, 17.31], [2.55, 17.91, 17.31], [1.32, 17.54, 18.16], [3.78, 18.27, 18.16], [5.04, 15.71, 18.88], [5.76, 20.1, 18.88], [5.4, 17.91, 19.73], [3.82, 15.35, 19.73], [3.61, 16.61, 20.58], [1.51, 19.2, 20.58], [4.37, 19.21, 21.31], [6.46, 16.61, 21.31], [2.57, 17.88, 22.15], [0.96, 15.35, 22.18], [2.93, 20.09, 23.02], [2.21, 15.71, 23.02], [6.62, 18.28, 23.6], [4.14, 17.57, 23.85], [3.82, 15.35, 24.67], [5.47, 17.88, 24.58], [5.46, 19.1, 25.52], [5.76, 16.59, 25.35], [5.75, 1.01, 39.34], [3.02, 3.06, 39.09], [2.89, 1.01, 36.33], [5.88, 3.06, 36.53], [5.75, 1.01, 33.55], [3.03, 3.06, 33.55], [2.97, 1.03, 30.69], [5.9, 3.2, 30.64], [0.36, 1.26, 27.93], [3.31, 3.3, 27.99], [6.0, 5.1, 39.34], [3.28, 7.15, 39.09], [3.15, 5.11, 36.33], [6.14, 7.15, 36.53], [6.01, 5.11, 33.55], [3.28, 7.15, 33.55], [3.14, 5.11, 30.82], [6.09, 7.0, 30.63], [6.02, 5.1, 27.44], [3.0, 6.91, 27.99], [6.26, 9.19, 39.34], [3.53, 11.24, 39.09], [3.41, 9.2, 36.33], [6.39, 11.24, 36.53], [6.27, 9.2, 33.55], [3.54, 11.25, 33.55], [3.32, 9.19, 30.68], [6.32, 11.27, 30.62], [5.94, 8.94, 27.93], [4.05, 11.58, 27.92], [6.52, 13.29, 39.34], [3.79, 15.34, 39.09], [3.66, 13.29, 36.33], [6.65, 15.34, 36.53], [6.52, 13.29, 33.55], [3.79, 15.34, 33.55], [3.65, 13.33, 30.8], [6.64, 15.34, 30.43], [1.14, 13.26, 27.58], [3.83, 15.34, 28.06], [6.77, 17.38, 39.34], [4.05, 19.43, 39.09], [3.92, 17.38, 36.33], [6.9, 19.43, 36.53], [6.78, 17.39, 33.55], [4.05, 19.43, 33.55], [3.92, 17.35, 30.8], [6.95, 19.39, 30.6], [6.53, 17.42, 27.59], [3.63, 19.14, 27.95]], "largest_force_eV_per_A": 0.069}, "run_times": ["structure search with the learned potential PET-MAD and D3 (242 atoms): 892 s on 16 vCPUs (AMD EPYC).", "r²SCAN+rVV10 potentials and edges of a bulk crystal in our DFT code (12 atoms): 15 s on 16 vCPUs (Intel Xeon).", "HSE06 band edges of a bulk crystal in our DFT code (12 atoms): 9 s on 16 vCPUs (AMD EPYC).", "r²SCAN+rVV10 relaxation of a slab in our DFT code, 3 runs (50 to 242 atoms): 55 to 1,377 s each on 16 vCPUs (AMD EPYC, Intel Xeon).", "r²SCAN+rVV10 single point of a slab in our DFT code (242 atoms): 322 s on 60 vCPUs (Intel Xeon).", "r²SCAN+rVV10 single point of a slab in our DFT code, 2 runs (50 to 192 atoms): 93 to 381 s each on 16 vCPUs (Intel Xeon)."]}